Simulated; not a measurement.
{"series": "Thermal ALD from Mo(C6H6)2 and SiH3CH3", "what_changes": "the film or its face", "about": "These values are gathered from the members' own records, and the series may have further members that aren't given here. A pair of members is compared in the methods that have both. The methods disagree on it if two put it in opposite orders, each by more than any stated margin, and it's otherwise too close to tell if one is within that margin. Signs are counted likewise. A percentage is null where the mean size is within the margin. Agreement between methods doesn't show that they're right.", "quantities": [{"quantity": "the lowest temperature at which one dose of the precursor by itself leaves a C atom a nm² in broken ligands, in K", "methods_and_checks": ["Our own mean-field simulations of thermal ALD on one face of the film, every 25 °C from 50 to 650 °C, with rate constants from plane-wave DFT: rev-vdW-DF2's structures and vibrations, and each functional's single points. Doses are 10 Pa of the precursor for 2 s and 100 Pa of each co-reactant for 10 s. optB88-vdW is close kin to rev-vdW-DF2, and RPBE has no dispersion, which can give a molecule a false barrier to landing. The model has only the film's own surface and buries free carbon only where a quantity says so, so it can miss the decomposition that ends a real window. It assumes that by-products never return, so that an uphill cycle can run, that a dose of Si or B limits itself, and that just one layer of a compound film can react in a cycle, and mixes freely. It also assumes that H and a co-reactant's own species don't crowd the precursor's, though in DFT's layers they do. Many windows rest on that, so a note gives rev-vdW-DF2's value with shared crowding where it differs. Each cycle has its own list of steps, whose choice can change a carbon-bearing precursor's growth hundreds of times, and decide whether there is any. A full layer can jam, since a step's products need their whole size in it, which can give a false lack of growth. Growth can be very sensitive to those sizes: making one residue 7% smaller cut one cycle's a hundredfold, and giving fragments that differ only in H their own sizes, in place of one, moved some onsets by over 200 K, in several functionals alike. Growth counts as the film's where it's near its composition, the precursor doesn't go on depositing with its residues, and no one foreign solid stays favoured, with over one atom a nm² of its foreign elements on the face, through all the doses (in unlimited growth, the precursor's) of the last cycle, or of most of the last ones where they swing. One usually is after some dose, so a real film may be impure. Growth doesn't count as self-limited where a longer dose of the precursor, or of a co-reactant with Al or Zn, was found to raise the deposit steeply, to several layers. All four functionals put every checked deposition from a halide, a carbonyl or RuO4 too far uphill, by about half of its enthalpy's mean size, so a lack of growth, or etching, may be false even where they agree. This model missed our pass mark against published processes (70% of each outcome right, and temperatures within 50 K, better than guessing their median and 75% in order). So did an earlier version, whose cases guided its changes. It ran at its own doses, on flat faces, and is fitted to no case, but wasn't built blind to any. Growth counted, self-limited or not, at any temperature that the paper tried, unless one foreign solid stayed favoured. The figures are rev-vdW-DF2's. Its new cases are too few for a pass. Of 6 processes that grew the metal, it grew it in 3, but all of those are just old cases with one more dose. In 6 that grew an oxide or a nitride, it grew no metal, but nothing else either. For 7 precursors, its temperatures of decomposition were a mean 219 K from the published ones (42% of the absolute temperature; +162 K with its sign), or 120 K (23%; +40 K) if their carbon can become graphite, against 85 K for guessing their median. Many of the published ones are only upper bounds, and one is disputed. On the old cases, which are no test of the changes, it grew the metal in 19 of the 24 that did (RPBE in 4, and rev-vdW-DF2 in 2 if every adsorbate crowds every other), and wrongly in 3 of the 11 that didn't. It was off by 78 K (16%; +58 K) in 18 lowest reported temperatures of growth, against 47 K for guessing, and by 267 K (50%; +255 K) in 8 of decomposition, or 126 K (24%; +37 K) with graphite, against 86 K. Temperatures outside 50 to 650 °C count as those ends, and without graphite 9 of the 15 precursors didn't decompose below 650 °C. Most of the processes that grew the metal burn the ligands of Ru, Rh or Ir, and none confirms the model's growth from a chloride, or of a silicide or an aluminide. The model also missed our pass mark on published processes for Co, Cu, Ni, Pt, W and four nitrides, with no silicide or aluminide among them. They were listed beforehand, but the model was then changed after runs on closely related cycles, and a few weren't calculated. In rev-vdW-DF2 it grew the metal in 13 of 15 that did (7 if every adsorbate crowds every other, and 4 in RPBE), though two of those were only a Cu precursor's own decomposition. The count stayed at 13 until more of nitrogen's steps were added, which made it 14, but that came after these results had been seen, so the gain is no test. It grew the metal in just 2 of 12 more that had been set aside as poorer tests. It grew a conducting nitride in 2 of 10 that did, and only from 450 °C. Of 28 that gave an oxide, another nitride or nothing, it wrongly grew the conductor in 11 (4 with that crowding), and nothing in 14. With O₂ or O₃ as the only co-reactant, all 12 processes of Co, Cu, Ni and W really gave oxides, but it gave the metal in 7. It was off by a mean 122 K (23% of the absolute temperature; +89 K with its sign) in 11 lowest reported temperatures of growth, most of all on the nitrides, against 79 K for guessing their median. In 11 temperatures of decomposition, many only bounds and none on Cu or Ni, it was off by 264 K (51%; +264 K), or 135 K (26%; +84 K) with graphite, against 66 K. Those figures count as 650 °C the 2 that didn't grow below that, and the 7 that didn't decompose (1 with graphite)."], "members": [{"member": "Mo₃Si(110)", "note": "None up to 923 K in RPBE. Perhaps lower in rev-vdW-DF2, r²SCAN+rVV10 and optB88-vdW. The precursor's carbon has no sink in the model's main runs, so any that stays shuts the face, and limits the growth by assumption. A lack of deposition by the precursor alone, or a window's upper end, is therefore no sign that it's stable. In the other limit, if its carbon can also become graphite with no barrier, which may be too easy, the precursor alone first goes on depositing at 300 °C in rev-vdW-DF2. Only bare C atoms and chains become graphite, so any other fragments can jam the face, and delay that by over 100 K.", "rev-vdW-DF2": 323.0, "r²SCAN+rVV10": 323.0, "optB88-vdW": 323.0}, {"member": "Mo₅Si₃(110)", "note": "None up to 923 K in RPBE. Perhaps lower in rev-vdW-DF2, r²SCAN+rVV10 and optB88-vdW. The precursor's carbon has no sink in the model's main runs, so any that stays shuts the face, and limits the growth by assumption. A lack of deposition by the precursor alone, or a window's upper end, is therefore no sign that it's stable. In the other limit, if its carbon can also become graphite with no barrier, which may be too easy, the precursor alone first goes on depositing at 500 °C in rev-vdW-DF2. Only bare C atoms and chains become graphite, so any other fragments can jam the face, and delay that by over 100 K.", "rev-vdW-DF2": 323.0, "r²SCAN+rVV10": 323.0, "optB88-vdW": 323.0}, {"member": "hexagonal MoSi₂(10-11)", "note": "None up to 923 K in RPBE. The precursor's carbon has no sink in the model's main runs, so any that stays shuts the face, and limits the growth by assumption. A lack of deposition by the precursor alone, or a window's upper end, is therefore no sign that it's stable. In the other limit, if its carbon can also become graphite with no barrier, which may be too easy, the precursor alone first goes on depositing at 525 °C in rev-vdW-DF2. Only bare C atoms and chains become graphite, so any other fragments can jam the face, and delay that by over 100 K.", "rev-vdW-DF2": 373.0, "r²SCAN+rVV10": 423.0, "optB88-vdW": 598.0}, {"member": "tetragonal MoSi₂(110)", "note": "None up to 923 K in RPBE. Perhaps lower in rev-vdW-DF2, r²SCAN+rVV10 and optB88-vdW. The precursor's carbon has no sink in the model's main runs, so any that stays shuts the face, and limits the growth by assumption. A lack of deposition by the precursor alone, or a window's upper end, is therefore no sign that it's stable. In the other limit, if its carbon can also become graphite with no barrier, which may be too easy, the precursor alone first goes on depositing at 475 °C in rev-vdW-DF2. Only bare C atoms and chains become graphite, so any other fragments can jam the face, and delay that by over 100 K.", "rev-vdW-DF2": 323.0, "r²SCAN+rVV10": 323.0, "optB88-vdW": 323.0}, {"member": "tetragonal MoSi₂(112)", "note": "None up to 923 K in RPBE. Perhaps lower in rev-vdW-DF2, r²SCAN+rVV10 and optB88-vdW. Any metal from the precursor by itself grows at this compound face's rates, though it would soon cover the face, so such growth may be false. The precursor's carbon has no sink in the model's main runs, so any that stays shuts the face, and limits the growth by assumption. A lack of deposition by the precursor alone, or a window's upper end, is therefore no sign that it's stable. In the other limit, if its carbon can also become graphite with no barrier, which may be too easy, the precursor alone still stops up to 650 °C in rev-vdW-DF2. Other residues, or fragments that don't reach bare C, can still shut the face, so that is no sign of stability either. Near or below the simulated amounts of CHC*, DFT's layers rebuild the face or react, so their saturation is unsure, and a real face may go on reacting.", "rev-vdW-DF2": 323.0, "r²SCAN+rVV10": 323.0, "optB88-vdW": 323.0}], "agreement": {"margin": 25.0, "all methods": {"on_each_member's_sign": {"agree": 5, "disagree": 0}, "on_each_pair's_order": {"agree": 4, "disagree": 0, "too_close_to_tell": 6}}, "r²SCAN+rVV10 against rev-vdW-DF2": {"on_each_member's_sign": {"agree": 5, "disagree": 0}, "on_each_pair's_order": {"agree": 4, "disagree": 0, "too_close_to_tell": 6}, "mean_difference": 10.0, "mean_absolute_difference_as_percent_of_the_mean_size": 3.0, "mean_absolute_difference_in_changes_between_members_as_percent_of_their_mean_size": null}, "optB88-vdW against rev-vdW-DF2": {"on_each_member's_sign": {"agree": 5, "disagree": 0}, "on_each_pair's_order": {"agree": 4, "disagree": 0, "too_close_to_tell": 6}, "mean_difference": 45.0, "mean_absolute_difference_as_percent_of_the_mean_size": 13.5, "mean_absolute_difference_in_changes_between_members_as_percent_of_their_mean_size": null}}}, {"quantity": "the lowest temperature at which the precursor by itself goes on depositing if its carbon can also become graphite with no barrier, in K", "methods_and_checks": ["Our own mean-field simulations of thermal ALD on one face of the film, every 25 °C from 50 to 650 °C, with rate constants from plane-wave DFT: rev-vdW-DF2's structures and vibrations, and each functional's single points. Doses are 10 Pa of the precursor for 2 s and 100 Pa of each co-reactant for 10 s. optB88-vdW is close kin to rev-vdW-DF2, and RPBE has no dispersion, which can give a molecule a false barrier to landing. The model has only the film's own surface and buries free carbon only where a quantity says so, so it can miss the decomposition that ends a real window. It assumes that by-products never return, so that an uphill cycle can run, that a dose of Si or B limits itself, and that just one layer of a compound film can react in a cycle, and mixes freely. It also assumes that H and a co-reactant's own species don't crowd the precursor's, though in DFT's layers they do. Many windows rest on that, so a note gives rev-vdW-DF2's value with shared crowding where it differs. Each cycle has its own list of steps, whose choice can change a carbon-bearing precursor's growth hundreds of times, and decide whether there is any. A full layer can jam, since a step's products need their whole size in it, which can give a false lack of growth. Growth can be very sensitive to those sizes: making one residue 7% smaller cut one cycle's a hundredfold, and giving fragments that differ only in H their own sizes, in place of one, moved some onsets by over 200 K, in several functionals alike. Growth counts as the film's where it's near its composition, the precursor doesn't go on depositing with its residues, and no one foreign solid stays favoured, with over one atom a nm² of its foreign elements on the face, through all the doses (in unlimited growth, the precursor's) of the last cycle, or of most of the last ones where they swing. One usually is after some dose, so a real film may be impure. Growth doesn't count as self-limited where a longer dose of the precursor, or of a co-reactant with Al or Zn, was found to raise the deposit steeply, to several layers. All four functionals put every checked deposition from a halide, a carbonyl or RuO4 too far uphill, by about half of its enthalpy's mean size, so a lack of growth, or etching, may be false even where they agree. This model missed our pass mark against published processes (70% of each outcome right, and temperatures within 50 K, better than guessing their median and 75% in order). So did an earlier version, whose cases guided its changes. It ran at its own doses, on flat faces, and is fitted to no case, but wasn't built blind to any. Growth counted, self-limited or not, at any temperature that the paper tried, unless one foreign solid stayed favoured. The figures are rev-vdW-DF2's. Its new cases are too few for a pass. Of 6 processes that grew the metal, it grew it in 3, but all of those are just old cases with one more dose. In 6 that grew an oxide or a nitride, it grew no metal, but nothing else either. For 7 precursors, its temperatures of decomposition were a mean 219 K from the published ones (42% of the absolute temperature; +162 K with its sign), or 120 K (23%; +40 K) if their carbon can become graphite, against 85 K for guessing their median. Many of the published ones are only upper bounds, and one is disputed. On the old cases, which are no test of the changes, it grew the metal in 19 of the 24 that did (RPBE in 4, and rev-vdW-DF2 in 2 if every adsorbate crowds every other), and wrongly in 3 of the 11 that didn't. It was off by 78 K (16%; +58 K) in 18 lowest reported temperatures of growth, against 47 K for guessing, and by 267 K (50%; +255 K) in 8 of decomposition, or 126 K (24%; +37 K) with graphite, against 86 K. Temperatures outside 50 to 650 °C count as those ends, and without graphite 9 of the 15 precursors didn't decompose below 650 °C. Most of the processes that grew the metal burn the ligands of Ru, Rh or Ir, and none confirms the model's growth from a chloride, or of a silicide or an aluminide. The model also missed our pass mark on published processes for Co, Cu, Ni, Pt, W and four nitrides, with no silicide or aluminide among them. They were listed beforehand, but the model was then changed after runs on closely related cycles, and a few weren't calculated. In rev-vdW-DF2 it grew the metal in 13 of 15 that did (7 if every adsorbate crowds every other, and 4 in RPBE), though two of those were only a Cu precursor's own decomposition. The count stayed at 13 until more of nitrogen's steps were added, which made it 14, but that came after these results had been seen, so the gain is no test. It grew the metal in just 2 of 12 more that had been set aside as poorer tests. It grew a conducting nitride in 2 of 10 that did, and only from 450 °C. Of 28 that gave an oxide, another nitride or nothing, it wrongly grew the conductor in 11 (4 with that crowding), and nothing in 14. With O₂ or O₃ as the only co-reactant, all 12 processes of Co, Cu, Ni and W really gave oxides, but it gave the metal in 7. It was off by a mean 122 K (23% of the absolute temperature; +89 K with its sign) in 11 lowest reported temperatures of growth, most of all on the nitrides, against 79 K for guessing their median. In 11 temperatures of decomposition, many only bounds and none on Cu or Ni, it was off by 264 K (51%; +264 K), or 135 K (26%; +84 K) with graphite, against 66 K. Those figures count as 650 °C the 2 that didn't grow below that, and the 7 that didn't decompose (1 with graphite)."], "members": [{"member": "Mo₃Si(110)", "note": "No temperature can be given in RPBE. The precursor's carbon has no sink in the model's main runs, so any that stays shuts the face, and limits the growth by assumption. A lack of deposition by the precursor alone, or a window's upper end, is therefore no sign that it's stable. In the other limit, if its carbon can also become graphite with no barrier, which may be too easy, the precursor alone first goes on depositing at 300 °C in rev-vdW-DF2. Only bare C atoms and chains become graphite, so any other fragments can jam the face, and delay that by over 100 K.", "rev-vdW-DF2": 573.0, "r²SCAN+rVV10": 598.0, "optB88-vdW": 598.0}, {"member": "Mo₅Si₃(110)", "note": "No temperature can be given in RPBE. The precursor's carbon has no sink in the model's main runs, so any that stays shuts the face, and limits the growth by assumption. A lack of deposition by the precursor alone, or a window's upper end, is therefore no sign that it's stable. In the other limit, if its carbon can also become graphite with no barrier, which may be too easy, the precursor alone first goes on depositing at 500 °C in rev-vdW-DF2. Only bare C atoms and chains become graphite, so any other fragments can jam the face, and delay that by over 100 K.", "rev-vdW-DF2": 773.0, "r²SCAN+rVV10": 823.0, "optB88-vdW": 773.0}, {"member": "hexagonal MoSi₂(10-11)", "note": "No temperature can be given in RPBE. The precursor's carbon has no sink in the model's main runs, so any that stays shuts the face, and limits the growth by assumption. A lack of deposition by the precursor alone, or a window's upper end, is therefore no sign that it's stable. In the other limit, if its carbon can also become graphite with no barrier, which may be too easy, the precursor alone first goes on depositing at 525 °C in rev-vdW-DF2. Only bare C atoms and chains become graphite, so any other fragments can jam the face, and delay that by over 100 K.", "rev-vdW-DF2": 798.0, "r²SCAN+rVV10": 848.0, "optB88-vdW": 823.0}, {"member": "tetragonal MoSi₂(110)", "note": "No temperature can be given in RPBE. With shared crowding, 723 K. The precursor's carbon has no sink in the model's main runs, so any that stays shuts the face, and limits the growth by assumption. A lack of deposition by the precursor alone, or a window's upper end, is therefore no sign that it's stable. In the other limit, if its carbon can also become graphite with no barrier, which may be too easy, the precursor alone first goes on depositing at 475 °C in rev-vdW-DF2. Only bare C atoms and chains become graphite, so any other fragments can jam the face, and delay that by over 100 K.", "rev-vdW-DF2": 748.0, "r²SCAN+rVV10": 823.0, "optB88-vdW": 748.0}, {"member": "tetragonal MoSi₂(112)", "note": "No temperature can be given in rev-vdW-DF2, r²SCAN+rVV10 and RPBE. With shared crowding, 923 K. Any metal from the precursor by itself grows at this compound face's rates, though it would soon cover the face, so such growth may be false. The precursor's carbon has no sink in the model's main runs, so any that stays shuts the face, and limits the growth by assumption. A lack of deposition by the precursor alone, or a window's upper end, is therefore no sign that it's stable. In the other limit, if its carbon can also become graphite with no barrier, which may be too easy, the precursor alone still stops up to 650 °C in rev-vdW-DF2. Other residues, or fragments that don't reach bare C, can still shut the face, so that is no sign of stability either. Near or below the simulated amounts of CHC*, DFT's layers rebuild the face or react, so their saturation is unsure, and a real face may go on reacting.", "optB88-vdW": 923.0}], "agreement": {"margin": 25.0, "all methods": {"on_each_member's_sign": {"agree": 4, "disagree": 0}, "on_each_pair's_order": {"agree": 3, "disagree": 0, "too_close_to_tell": 3}}, "rev-vdW-DF2 against optB88-vdW": {"on_each_member's_sign": {"agree": 4, "disagree": 0}, "on_each_pair's_order": {"agree": 4, "disagree": 0, "too_close_to_tell": 2}, "mean_difference": -12.5, "mean_absolute_difference_as_percent_of_the_mean_size": 1.7, "mean_absolute_difference_in_changes_between_members_as_percent_of_their_mean_size": 14.3}, "r²SCAN+rVV10 against optB88-vdW": {"on_each_member's_sign": {"agree": 4, "disagree": 0}, "on_each_pair's_order": {"agree": 3, "disagree": 0, "too_close_to_tell": 3}, "mean_difference": 37.5, "mean_absolute_difference_as_percent_of_the_mean_size": 5.1, "mean_absolute_difference_in_changes_between_members_as_percent_of_their_mean_size": 35.7}}}, {"quantity": "the width of the film's window of self-limited growth up to 400 °C, in K (25 for each temperature in it)", "methods_and_checks": ["Our own mean-field simulations of thermal ALD on one face of the film, every 25 °C from 50 to 650 °C, with rate constants from plane-wave DFT: rev-vdW-DF2's structures and vibrations, and each functional's single points. Doses are 10 Pa of the precursor for 2 s and 100 Pa of each co-reactant for 10 s. optB88-vdW is close kin to rev-vdW-DF2, and RPBE has no dispersion, which can give a molecule a false barrier to landing. The model has only the film's own surface and buries free carbon only where a quantity says so, so it can miss the decomposition that ends a real window. It assumes that by-products never return, so that an uphill cycle can run, that a dose of Si or B limits itself, and that just one layer of a compound film can react in a cycle, and mixes freely. It also assumes that H and a co-reactant's own species don't crowd the precursor's, though in DFT's layers they do. Many windows rest on that, so a note gives rev-vdW-DF2's value with shared crowding where it differs. Each cycle has its own list of steps, whose choice can change a carbon-bearing precursor's growth hundreds of times, and decide whether there is any. A full layer can jam, since a step's products need their whole size in it, which can give a false lack of growth. Growth can be very sensitive to those sizes: making one residue 7% smaller cut one cycle's a hundredfold, and giving fragments that differ only in H their own sizes, in place of one, moved some onsets by over 200 K, in several functionals alike. Growth counts as the film's where it's near its composition, the precursor doesn't go on depositing with its residues, and no one foreign solid stays favoured, with over one atom a nm² of its foreign elements on the face, through all the doses (in unlimited growth, the precursor's) of the last cycle, or of most of the last ones where they swing. One usually is after some dose, so a real film may be impure. Growth doesn't count as self-limited where a longer dose of the precursor, or of a co-reactant with Al or Zn, was found to raise the deposit steeply, to several layers. All four functionals put every checked deposition from a halide, a carbonyl or RuO4 too far uphill, by about half of its enthalpy's mean size, so a lack of growth, or etching, may be false even where they agree. This model missed our pass mark against published processes (70% of each outcome right, and temperatures within 50 K, better than guessing their median and 75% in order). So did an earlier version, whose cases guided its changes. It ran at its own doses, on flat faces, and is fitted to no case, but wasn't built blind to any. Growth counted, self-limited or not, at any temperature that the paper tried, unless one foreign solid stayed favoured. The figures are rev-vdW-DF2's. Its new cases are too few for a pass. Of 6 processes that grew the metal, it grew it in 3, but all of those are just old cases with one more dose. In 6 that grew an oxide or a nitride, it grew no metal, but nothing else either. For 7 precursors, its temperatures of decomposition were a mean 219 K from the published ones (42% of the absolute temperature; +162 K with its sign), or 120 K (23%; +40 K) if their carbon can become graphite, against 85 K for guessing their median. Many of the published ones are only upper bounds, and one is disputed. On the old cases, which are no test of the changes, it grew the metal in 19 of the 24 that did (RPBE in 4, and rev-vdW-DF2 in 2 if every adsorbate crowds every other), and wrongly in 3 of the 11 that didn't. It was off by 78 K (16%; +58 K) in 18 lowest reported temperatures of growth, against 47 K for guessing, and by 267 K (50%; +255 K) in 8 of decomposition, or 126 K (24%; +37 K) with graphite, against 86 K. Temperatures outside 50 to 650 °C count as those ends, and without graphite 9 of the 15 precursors didn't decompose below 650 °C. Most of the processes that grew the metal burn the ligands of Ru, Rh or Ir, and none confirms the model's growth from a chloride, or of a silicide or an aluminide. The model also missed our pass mark on published processes for Co, Cu, Ni, Pt, W and four nitrides, with no silicide or aluminide among them. They were listed beforehand, but the model was then changed after runs on closely related cycles, and a few weren't calculated. In rev-vdW-DF2 it grew the metal in 13 of 15 that did (7 if every adsorbate crowds every other, and 4 in RPBE), though two of those were only a Cu precursor's own decomposition. The count stayed at 13 until more of nitrogen's steps were added, which made it 14, but that came after these results had been seen, so the gain is no test. It grew the metal in just 2 of 12 more that had been set aside as poorer tests. It grew a conducting nitride in 2 of 10 that did, and only from 450 °C. Of 28 that gave an oxide, another nitride or nothing, it wrongly grew the conductor in 11 (4 with that crowding), and nothing in 14. With O₂ or O₃ as the only co-reactant, all 12 processes of Co, Cu, Ni and W really gave oxides, but it gave the metal in 7. It was off by a mean 122 K (23% of the absolute temperature; +89 K with its sign) in 11 lowest reported temperatures of growth, most of all on the nitrides, against 79 K for guessing their median. In 11 temperatures of decomposition, many only bounds and none on Cu or Ni, it was off by 264 K (51%; +264 K), or 135 K (26%; +84 K) with graphite, against 66 K. Those figures count as 650 °C the 2 that didn't grow below that, and the 7 that didn't decompose (1 with graphite)."], "members": [{"member": "Mo₃Si(110)", "note": "The precursor's carbon has no sink in the model's main runs, so any that stays shuts the face, and limits the growth by assumption. A lack of deposition by the precursor alone, or a window's upper end, is therefore no sign that it's stable. In the other limit, if its carbon can also become graphite with no barrier, which may be too easy, the precursor alone first goes on depositing at 300 °C in rev-vdW-DF2. Only bare C atoms and chains become graphite, so any other fragments can jam the face, and delay that by over 100 K. ", "rev-vdW-DF2": 0.0, "r²SCAN+rVV10": 0.0, "optB88-vdW": 0.0, "RPBE": 0.0}, {"member": "Mo₅Si₃(110)", "note": "The precursor's carbon has no sink in the model's main runs, so any that stays shuts the face, and limits the growth by assumption. A lack of deposition by the precursor alone, or a window's upper end, is therefore no sign that it's stable. In the other limit, if its carbon can also become graphite with no barrier, which may be too easy, the precursor alone first goes on depositing at 500 °C in rev-vdW-DF2. Only bare C atoms and chains become graphite, so any other fragments can jam the face, and delay that by over 100 K. ", "rev-vdW-DF2": 0.0, "r²SCAN+rVV10": 0.0, "optB88-vdW": 0.0, "RPBE": 0.0}, {"member": "hexagonal MoSi₂(10-11)", "note": "The precursor's carbon has no sink in the model's main runs, so any that stays shuts the face, and limits the growth by assumption. A lack of deposition by the precursor alone, or a window's upper end, is therefore no sign that it's stable. In the other limit, if its carbon can also become graphite with no barrier, which may be too easy, the precursor alone first goes on depositing at 525 °C in rev-vdW-DF2. Only bare C atoms and chains become graphite, so any other fragments can jam the face, and delay that by over 100 K. ", "rev-vdW-DF2": 0.0, "r²SCAN+rVV10": 0.0, "optB88-vdW": 0.0, "RPBE": 0.0}, {"member": "tetragonal MoSi₂(110)", "note": "The precursor's carbon has no sink in the model's main runs, so any that stays shuts the face, and limits the growth by assumption. A lack of deposition by the precursor alone, or a window's upper end, is therefore no sign that it's stable. In the other limit, if its carbon can also become graphite with no barrier, which may be too easy, the precursor alone first goes on depositing at 475 °C in rev-vdW-DF2. Only bare C atoms and chains become graphite, so any other fragments can jam the face, and delay that by over 100 K.", "rev-vdW-DF2": 0.0, "r²SCAN+rVV10": 0.0, "optB88-vdW": 0.0, "RPBE": 0.0}, {"member": "tetragonal MoSi₂(112)", "note": "Any metal from the precursor by itself grows at this compound face's rates, though it would soon cover the face, so such growth may be false. The precursor's carbon has no sink in the model's main runs, so any that stays shuts the face, and limits the growth by assumption. A lack of deposition by the precursor alone, or a window's upper end, is therefore no sign that it's stable. In the other limit, if its carbon can also become graphite with no barrier, which may be too easy, the precursor alone still stops up to 650 °C in rev-vdW-DF2. Other residues, or fragments that don't reach bare C, can still shut the face, so that is no sign of stability either. Near or below the simulated amounts of CHC* and Si*, DFT's layers rebuild the face or react, so their saturation is unsure, and a real face may go on reacting.", "rev-vdW-DF2": 0.0, "r²SCAN+rVV10": 0.0, "optB88-vdW": 0.0, "RPBE": 0.0}], "agreement": {"margin": 25.0, "all methods but RPBE": {"on_each_member's_sign": {"agree": 0, "disagree": 0, "too_close_to_tell": 5}, "on_each_pair's_order": {"agree": 0, "disagree": 0, "too_close_to_tell": 10}}, "all methods": {"on_each_member's_sign": {"agree": 0, "disagree": 0, "too_close_to_tell": 5}, "on_each_pair's_order": {"agree": 0, "disagree": 0, "too_close_to_tell": 10}}, "r²SCAN+rVV10 against rev-vdW-DF2": {"on_each_member's_sign": {"agree": 0, "disagree": 0, "too_close_to_tell": 5}, "on_each_pair's_order": {"agree": 0, "disagree": 0, "too_close_to_tell": 10}, "mean_difference": 0.0, "mean_absolute_difference_as_percent_of_the_mean_size": null, "mean_absolute_difference_in_changes_between_members_as_percent_of_their_mean_size": null}, "optB88-vdW against rev-vdW-DF2": {"on_each_member's_sign": {"agree": 0, "disagree": 0, "too_close_to_tell": 5}, "on_each_pair's_order": {"agree": 0, "disagree": 0, "too_close_to_tell": 10}, "mean_difference": 0.0, "mean_absolute_difference_as_percent_of_the_mean_size": null, "mean_absolute_difference_in_changes_between_members_as_percent_of_their_mean_size": null}, "RPBE against rev-vdW-DF2": {"on_each_member's_sign": {"agree": 0, "disagree": 0, "too_close_to_tell": 5}, "on_each_pair's_order": {"agree": 0, "disagree": 0, "too_close_to_tell": 10}, "mean_difference": 0.0, "mean_absolute_difference_as_percent_of_the_mean_size": null, "mean_absolute_difference_in_changes_between_members_as_percent_of_their_mean_size": null}}}]}